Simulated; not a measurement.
{"formula": "Ca6AlN5", "space_group": "P6_3/mcm", "property": "phonon spectrum", "method": {"name": "harmonic phonons by finite displacements in r²SCAN", "program": "Our DFT code for the forces and phonopy 4.13 for the interpolation, with our own scripts for the force constants and sums", "known_error": "In our tests of r²SCAN, 11 of 136 crystals with a measured structure had an imaginary mode, and in 7 crystals whose lowest mode was at 20i to 73i cm⁻¹, VASP's lay within 9 cm⁻¹ of it."}, "notes": ["The force constants are from frozen waves at 4 distinct wavevectors, on a superlattice that is at least 12 Å across.", "The LO–TO splitting is from Born charges and ε∞ found by perturbation theory in our DFT code with r²SCAN.", "The optical frequencies at Γ are without the shift of the longitudinal modes.", "The zone's boundary is listed only where a wave doubles the cell.", "The dispersion's lines are in the reciprocal axes of the conventional cell, and run from Γ up to the wave that doubles the primitive cell. A point with * is interpolated, which is least sure for the lowest branches, and can make a real mode imaginary. At ζ = 0 the longitudinal modes have their shift for that direction.", "A negative frequency is an imaginary one."], "caution": "Some of these results are doubtful; see the notes after them.", "structure": {"cell": {"a": 6.282, "c": 12.116}, "sites": [["Ca", "12k", 0.4132, 0, 0.1232], ["Al", "2a", 0, 0, 0.25], ["N", "4d", "1/3", "2/3", 0], ["N", "6g", 0.7118, 0, 0.25]], "relaxed_in": "r²SCAN", "starting_structure": "a guess, made by putting other elements into another crystal's structure, and relaxing or resizing it with learned potentials"}, "values": {"has_imaginary_modes": true, "most_imaginary_frequency_cm-1": -15, "most_imaginary_at": "M", "highest_frequency_cm-1": 829, "optical_frequencies_at_gamma_cm-1": [55, 55, 98, 98, 119, 119, 132, 132, 134, 143, 181, 181, 186, 186, 186, 186, 189, 191, 191, 195, 197, 213, 213, 216, 231, 231, 245, 245, 250, 250, 250, 266, 268, 268, 273, 273, 277, 277, 284, 284, 305, 316, 333, 342, 344, 351, 351, 361, 361, 365, 366, 379, 398, 398, 431, 431, 438, 438, 457, 457, 464, 492, 557, 731, 731, 789, 789, 789, 789], "highest_longitudinal_frequency_at_gamma_cm-1": 829, "frequencies_at_zone_boundary_cm-1": {"M": [-15, 95, 107, 108, 108, 133, 135, 143, 144, 146, 152, 154, 159, 165, 174, 180, 185, 186, 197, 199, 200, 202, 203, 213, 217, 219, 220, 228, 236, 237, 238, 240, 240, 246, 248, 255, 259, 265, 271, 283, 285, 290, 291, 293, 303, 306, 306, 321, 342, 344, 377, 380, 382, 383, 393, 411, 419, 423, 438, 441, 447, 449, 467, 471, 473, 480, 740, 741, 798, 801, 809, 821], "A": [34, 34, 34, 34, 106, 106, 107, 107, 107, 107, 141, 141, 156, 156, 156, 156, 186, 186, 188, 188, 189, 189, 189, 189, 234, 234, 234, 234, 244, 244, 244, 244, 261, 261, 261, 261, 277, 277, 281, 281, 286, 286, 286, 286, 335, 335, 336, 336, 356, 356, 356, 356, 366, 366, 412, 412, 412, 412, 451, 451, 451, 451, 461, 461, 553, 553, 731, 731, 789, 789, 789, 789], "L": [64, 64, 121, 121, 126, 126, 134, 134, 146, 146, 157, 157, 159, 159, 160, 160, 180, 180, 194, 194, 198, 198, 209, 209, 219, 219, 232, 232, 239, 239, 243, 243, 252, 252, 259, 259, 261, 261, 269, 269, 272, 272, 301, 301, 302, 302, 315, 315, 343, 343, 379, 379, 387, 387, 395, 395, 424, 424, 436, 436, 456, 456, 462, 462, 478, 478, 741, 741, 800, 800, 815, 815]}, "dispersion_cm-1": {"(ζ, 0, 0)": {"ζ = 0": [0, 0, 0, 55, 55, 98, 98, 119, 119, 132, 132, 134, 143, 181, 181, 186, 186, 186, 189, 191, 191, 195, 197, 211, 213, 216, 218, 231, 231, 245, 245, 250, 250, 250, 266, 268, 268, 273, 277, 277, 284, 284, 286, 305, 316, 333, 342, 343, 351, 361, 361, 365, 366, 379, 398, 398, 431, 431, 433, 438, 457, 457, 461, 464, 492, 557, 731, 731, 789, 789, 789, 829], "ζ = 1/4*": [22, 66, 71, 87, 106, 111, 120, 121, 124, 135, 142, 155, 165, 170, 170, 173, 177, 186, 194, 194, 201, 203, 206, 213, 218, 222, 226, 230, 230, 232, 238, 244, 244, 250, 255, 258, 265, 273, 273, 273, 282, 284, 288, 304, 314, 322, 323, 330, 350, 350, 366, 374, 378, 387, 395, 397, 423, 427, 436, 440, 441, 458, 467, 477, 477, 518, 736, 736, 793, 794, 803, 826], "ζ = 1/2": [-15, 95, 107, 108, 108, 133, 135, 143, 144, 146, 152, 154, 159, 165, 174, 180, 185, 186, 197, 199, 200, 202, 203, 213, 217, 219, 220, 228, 236, 237, 238, 240, 240, 246, 248, 255, 259, 265, 271, 283, 285, 290, 291, 293, 303, 306, 306, 321, 342, 344, 377, 380, 382, 383, 393, 411, 419, 423, 438, 441, 447, 449, 467, 471, 473, 480, 740, 741, 798, 801, 809, 821]}, "(ζ, ζ, 0)": {"ζ = 0": [0, 0, 0, 55, 55, 98, 98, 119, 119, 132, 132, 134, 143, 181, 181, 186, 186, 186, 189, 191, 191, 195, 197, 211, 213, 216, 218, 231, 231, 245, 245, 250, 250, 250, 266, 268, 268, 273, 277, 277, 284, 284, 286, 305, 316, 333, 342, 343, 351, 361, 361, 365, 366, 379, 398, 398, 431, 431, 433, 438, 457, 457, 461, 464, 492, 557, 731, 731, 789, 789, 789, 829], "ζ = 1/3*": [72, 72, 116, 128, 134, 135, 135, 140, 141, 148, 148, 153, 153, 166, 168, 168, 179, 182, 191, 191, 200, 212, 212, 213, 213, 215, 220, 224, 224, 231, 243, 243, 247, 254, 255, 257, 257, 283, 283, 286, 286, 290, 290, 292, 298, 298, 298, 298, 344, 352, 377, 381, 381, 392, 392, 400, 422, 422, 446, 446, 446, 446, 461, 461, 469, 474, 743, 746, 804, 804, 811, 811], "ζ = 1/2": [-15, 95, 107, 108, 108, 133, 135, 143, 144, 146, 152, 154, 159, 165, 174, 180, 185, 186, 197, 199, 200, 202, 203, 213, 217, 219, 220, 228, 236, 237, 238, 240, 240, 246, 248, 255, 259, 265, 271, 283, 285, 290, 291, 293, 303, 306, 306, 321, 342, 344, 377, 380, 382, 383, 393, 411, 419, 423, 438, 441, 447, 449, 467, 471, 473, 480, 740, 741, 798, 801, 809, 821]}, "(0, 0, ζ)": {"ζ = 0": [0, 0, 0, 55, 55, 98, 98, 119, 119, 132, 132, 137, 143, 181, 181, 186, 186, 186, 186, 189, 191, 191, 195, 197, 213, 213, 216, 231, 231, 245, 245, 250, 250, 266, 268, 268, 273, 273, 277, 277, 284, 284, 301, 305, 316, 333, 342, 343, 351, 351, 361, 361, 365, 366, 398, 398, 431, 431, 438, 438, 456, 457, 457, 464, 549, 557, 731, 731, 789, 789, 789, 789], "ζ = 1/4*": [17, 17, 49, 49, 54, 100, 100, 115, 115, 138, 139, 139, 140, 159, 175, 175, 183, 184, 188, 188, 188, 190, 190, 193, 222, 222, 234, 234, 241, 241, 247, 253, 253, 260, 260, 268, 268, 271, 282, 282, 286, 286, 295, 296, 324, 334, 340, 341, 353, 353, 359, 359, 366, 366, 403, 403, 423, 423, 444, 444, 456, 456, 458, 463, 550, 556, 731, 731, 789, 789, 789, 789], "ζ = 1/2": [34, 34, 34, 34, 106, 106, 107, 107, 107, 107, 141, 141, 156, 156, 156, 156, 186, 186, 188, 188, 189, 189, 189, 189, 234, 234, 234, 234, 244, 244, 244, 244, 261, 261, 261, 261, 277, 277, 281, 281, 286, 286, 286, 286, 335, 335, 336, 336, 356, 356, 356, 356, 366, 366, 412, 412, 412, 412, 451, 451, 451, 451, 461, 461, 553, 553, 731, 731, 789, 789, 789, 789]}}, "density_of_states": {"bin_width_cm-1": 50, "percent_of_modes": [1, 4, 10, 15, 16, 15, 8, 8, 7, 7, 1, 0, 0, 0, 3, 2, 3], "percent_imaginary": "<0.1"}, "mean_frequency_cm-1": null, "zero_point_energy_meV_per_atom": null, "vibrational_entropy_J_per_K_mol_atoms": null, "isochoric_heat_capacity_J_per_K_mol_atoms": null}, "ground_state": {"method": "r²SCAN", "program": "our DFT code", "energy_above_hull_meV_per_atom": 8, "magnetic_order": "none"}, "notes_on_the_results": {"notes": ["There are imaginary modes at 1 of the 4 wavevectors that were calculated. The lowest calculated mode is 15i cm⁻¹ at M. It has 78% of its kinetic energy on Ca and 22% on N. So the crystal would probably distort at 0 K, unless zero-point motion prevents it. Heat can make such a structure stable, which harmonic phonons can't show.", "The sums over the modes don't count as values, since they need every mode to be real. With every imaginary mode taken as a real one of the same size, the sums over the zone give a mean frequency of 308 cm⁻¹, a zero-point energy of 57.3 meV per atom, and at 298 K an entropy of 21.7 and a heat capacity of 20.4 J/(K·mol of atoms). The lowest gap in the spectrum runs from 557 to 731 cm⁻¹.", "The remaining notes are on the crystal's structure and ground state.", "At its size, the gap in r²SCAN is typically 20 to 40% too narrow, by our tests, and can be under half the real one."]}, "run_times": {"this_property": ["Our DFT code, r²SCAN single point, 38 runs: from 11 s (24 atoms, 192 k-points) to 2.1 min (48 atoms, 96 k-points) on 16 vCPUs (AMD EPYC), summing to 51 min.", "Our DFT code, r²SCAN DFPT permittivity and Born charges with their ground state (24 atoms, 75 k-points, further k-points of its own for the field's response): 37 s on 16 vCPUs (AMD EPYC).", "phonopy, phonon spectrum and thermal properties from given force constants (24 atoms): 4 s on 4 vCPUs (AMD EPYC).", "phonopy, phonon density of states from given force constants (24 atoms): 3 s on 4 vCPUs (AMD EPYC).", "phonopy, phonon dispersion from given force constants (24 atoms): 1 s on 4 vCPUs (AMD EPYC).", "Together these used 14 vCPU-hours."]}}